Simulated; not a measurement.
{"formula": "V5Mo", "space_group": "P-3m1", "property": "Bader charges", "method": {"name": "r²SCAN, with Bader's analysis of the density", "program": "our DFT code", "known_error": "In our tests on over 100 crystals, our DFT code's and VASP's mean charges of an element differed by 0.01 e in the median, and by about 0.3 e at most, in perchlorates, where our DFT code's match a calculation with all the electrons."}, "notes": ["Sites are numbered by element in the order of the structure's list, and are given only where an element's atoms differ by 0.05 e or more.", "A Bader charge is not an oxidation state: in a salt it's usually smaller, and in an alloy it also counts how the atoms share the space.", "Our own script averages the atoms' charges, and gives any maximum of the density on a bond between two like atoms of a non-metal or metalloid to those atoms.", "Electrons between the atoms, as in an electride, count as an atom's unless the density has a maximum there.", "The remaining notes are on the crystal's structure and ground state.", "r²SCAN can give a metal moments that are too large, or that the real one lacks, and can choose the wrong order."], "structure": {"cell": {"a": 4.236, "c": 5.317}, "sites": [["V", "1a", 0, 0, 0], ["V", "2d", "1/3", "2/3", 0.1534], ["V", "2d", "1/3", "2/3", 0.6614], ["Mo", "1b", 0, 0, 0.5]], "relaxed_in": "r²SCAN", "starting_structure": "a guess, made by putting other elements into another crystal's structure, and relaxing or resizing it with learned potentials"}, "values": {"mean_charges_e": {"V": 0.23, "Mo": -1.13}, "charges_of_unlike_sites_e": {"V1": 0.17, "V2": 0.15, "V3": 0.32}, "mean_basin_volumes_Å3": {"V": 12.6, "Mo": 19.6}}, "ground_state": {"method": "r²SCAN", "program": "our DFT code", "energy_above_hull_meV_per_atom": 3, "magnetic_order": "antiferromagnetic"}, "run_times": {"this_property": ["Our DFT code, r²SCAN single point with Bader charges (6 atoms, 1,152 k-points, spin-polarised): 2.3 min on 4 vCPUs (AMD EPYC)."]}}